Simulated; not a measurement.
{"formula": "Ac3MoO6Cl3", "space_group": "P6_3/m", "property": "orbital make-up of the electronic states", "method": {"name": "r²SCAN, with Löwdin's projections of the states", "program": "our DFT code", "known_error": "In our tests on 61 crystals, our DFT code and VASP agreed within 0.05 eV on a centre and 1 point on a share nine times in ten, but another choice of orbitals often changes a share by 10 to 60% of itself, and typically moves a centre by 0.1 eV, or by 0.3 for an early metal's d and 0.7 for a metal's p."}, "notes": ["Our DFT code projects the states on free atoms' orbitals, made orthogonal by Löwdin's method, and our own script averages over energy, so counts and shares are approximate.", "A shell's centre is the mean energy of the middle 80% of its filled states, over all its element's atoms, and its marks are the means around their 10% and 90% points. Its count includes its share of the bonds, so a formally empty shell has one too.", "What a shell has below the lowest energy that is counted, as in the 2s bands of N, O and F, is left out, so its count can be short.", "Energies are from the valence-band top, and states are counted down to −12 eV. A shell may have gaps between its marks, so its centre is a mean and needn't be a level. Weight in a distant band can pull a mark far out, and the centre too.", "The shares of the highest filled and the lowest empty state are means over any states that are degenerate with them. Those within 0.3 eV can differ, since a flatter band nearby can outweigh that state.", "The rest of the states lies in shells that aren't named, such as most elements' outer s, or in no orbital, as between the atoms. Most metals' empty p shells aren't projected on, so their neighbours' counts and shares take in part of that weight.", "The d shell of Ac is wide enough to take in part of the neighbours' states, so its weight in the filled states can be too high.", "The f shell of Ac is empty in the free atom, so its count is mixed in from other states, and its weight in the filled states depends much on the projection.", "The values leave out spin–orbit coupling.", "The remaining notes are on the crystal's structure and ground state.", "The gap in r²SCAN is typically 20 to 30% too narrow, by our tests."], "structure": {"cell": {"a": 9.681, "c": 5.573}, "sites": [["Ac", "6h", 0.4051, 0.0902, 0.25], ["Mo", "2c", "1/3", "2/3", 0.25], ["O", "12i", 0.1678, 0.5294, 0.0275], ["Cl", "6h", 0.047, 0.8058, 0.25]], "relaxed_in": "r²SCAN", "starting_structure": "a guess, made by putting other elements into another crystal's structure, and relaxing or resizing it with learned potentials"}, "values": {"filled_shells": {"Ac 6d": {"electrons_per_atom": 1.1, "centre_eV": -2.43, "lower_mark_eV": -4.2, "upper_mark_eV": -0.9}, "Ac 5f": {"electrons_per_atom": 0.4, "centre_eV": -1.82, "lower_mark_eV": -3.8, "upper_mark_eV": -0.5}, "Mo 4d": {"electrons_per_atom": 3.3, "centre_eV": -4.04, "lower_mark_eV": -4.4, "upper_mark_eV": -2.7}, "O 2p": {"electrons_per_atom": 4.7, "centre_eV": -1.88, "lower_mark_eV": -4.1, "upper_mark_eV": -0.4}, "Cl 3p": {"electrons_per_atom": 5.3, "centre_eV": -1.67, "lower_mark_eV": -2.9, "upper_mark_eV": -0.7}}, "shares_within_0.3_eV_of_the_valence_band_top_percent": {"O 2p": 84, "Cl 3p": 9, "Ac 5f": 3, "Ac 6d": 2, "the rest": 2}, "shares_within_0.3_eV_of_the_conduction_band_bottom_percent": {"Mo 4d": 64, "O 2p": 23, "Ac 6d": 6, "Ac 5f": 1, "Cl 3p": 1, "the rest": 5}, "shares_of_the_highest_filled_state_percent": {"O 2p": 85, "Cl 3p": 9, "Ac 5f": 2, "Ac 6d": 2, "the rest": 2}, "shares_of_the_lowest_empty_state_percent": {"Mo 4d": 66, "O 2p": 18, "Ac 6d": 5, "Cl 3p": 1, "Ac 5f": 1, "the rest": 9}}, "ground_state": {"method": "r²SCAN", "program": "our DFT code", "energy_above_hull_meV_per_atom": 0, "magnetic_order": "none"}, "run_times": {"this_property": ["Our DFT code, r²SCAN single point with density of states (26 atoms, 45 k-points, 490-point k-mesh for the density of states): 48 s on 16 vCPUs (Intel Xeon)."]}}